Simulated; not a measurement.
{"title": "Diffusion of Au through CoSi₂, as an interstitial", "series": ["Au in silicides, between the sites", "Guests in CoSi₂, between the sites"], "method": "Plane-wave PAW DFT in our DFT code, in a neutral periodic cell of the ideal crystal, of fixed size, at 0 K, with no zero-point energy or spin–orbit coupling. The learned potential PET-OMat-S 1.0 proposed starting structures, and gives none of the values. r²SCAN relaxed them with quicker settings: a 2×2×2 k-mesh, a smearing of 0.2 eV, coarser grids, larger cores for a host's late metals, and plane waves that fade out around 390 eV. r²SCAN's energies are single points at those structures, on a 5×5×5 mesh (interpolated from a coarser one) with that cutoff at 510 eV and a search for lower electronic and magnetic states, and are extrapolated from a smearing of 0.1 eV to none. PBEsol, RPBE and optB86b-vdW gave single points on the coarse mesh, with spin only where r²SCAN has moments and with those structures stretched to each one's own lattice, and take r²SCAN's correction for the mesh.", "search": "The potential found 46 forms and tried 150 paths between them. r²SCAN then made 35 relaxations, screened the saddles that could matter by single points, and made 19 climbing-image elastic bands, from bent starts. No saddle's vibrations were calculated. The search lets the guest push out a host atom that stays near, but adds no other defect to the ideal crystal. This is diffusion through the perfect lattice, while in a real film grain boundaries are often much faster.", "definitions": "The migration barrier is the highest saddle of the lowest path found on which the guest can travel without end, over the defect's lowest form. The highest saddle over the guest's own element is the solution energy plus the barrier. The guest comes from face-centred cubic Au. A relaxation volume is by how much the defect would swell a free crystal, and directions are on the conventional cell's three axes.", "known_errors": "Interstitials' barriers in compounds haven't been checked against measurements. In tests, a final mesh 1.6 times as dense moved 9 barriers by 0.01 eV on average (0.4% of their size, and 0.03 eV at most), and 21 vacancies' formation energies by 0.03 eV on average (1.4% of their size, and 0.13 eV at most). Cells of twice the size moved 14 barriers by 0.09 eV on average (3.0% of their size, and 0.39 eV at most), and 12 vacancies' formation energies by 0.07 eV on average (2.3% of their size, and 0.29 eV at most). VASP in our DFT code's place moved 7 barriers by 0.01 eV on average (0.3% of their size, and 0.02 eV at most), and 4 vacancies' formation energies by 0.01 eV on average (0.3% of their size, and 0.02 eV at most). The search can miss a lower path or form. Of 53 routes that a test searched again, twice as hard and with other potentials, 4 ended with a saddle or a resting form over 0.1 eV lower, and 2 with one that much higher, by up to 23% of the barrier. ", "doubts": ["Some of these results are doubtful; see the notes after them."], "host": {"name": "CoSi₂", "structure": "fluorite", "space_group": "Fm-3m (225)", "r²SCAN lattice constants, Å": [5.316, 5.316, 5.316], "r²SCAN bulk modulus, GPa": 197, "supercell": "192 sites, at least 15.04 Å from their images", "formation energy, eV per atom": {"r²SCAN": -0.41, "PBEsol": -0.58, "RPBE": -0.41, "optB86b-vdW": -0.45}, "r²SCAN mean Bader charges, e": {"Co": -1.16, "Si": 0.58}, "r²SCAN chemical potentials, in eV from the pure elements'": {"Co-rich": {"Co": 0.0, "Si": -0.62}, "Si-rich": {"Co": -1.23, "Si": 0.0}}}, "values": {"migration barrier, eV": {"r²SCAN": 3.16, "PBEsol": 3.11, "RPBE": 2.81, "optB86b-vdW": 2.92}, "solution energy, eV": {"r²SCAN": 1.47, "PBEsol": 1.27, "RPBE": 1.45, "optB86b-vdW": 1.54}, "highest saddle over the guest's own element, eV": {"r²SCAN": 4.64, "PBEsol": 4.38, "RPBE": 4.26, "optB86b-vdW": 4.46}, "directions": "That barrier is for travel in all three dimensions.", "agreement": "r²SCAN, PBEsol, RPBE and optB86b-vdW put the migration barrier from 2.81 to 3.16 eV, a spread of 11% of r²SCAN's value."}, "rates": {"about": "Each is log₁₀ of a rate in s⁻¹, as ν exp(−E/kT) with that functional's energy. ν is 2.9 THz, the frequency in a sine-shaped well of the limiting hop's r²SCAN height, length and mass. That leaves out the entropy and the number of equivalent hops, which can add two or more decades, and an error of 0.1 eV is 0.75 decades at 400 °C.", "one interstitial's passages over the highest saddle": {"100 °C": {"r²SCAN": -30.2, "PBEsol": -29.5, "RPBE": -25.4, "optB86b-vdW": -27.0}, "400 °C": {"r²SCAN": -11.2, "PBEsol": -10.8, "RPBE": -8.5, "optB86b-vdW": -9.4}, "800 °C": {"r²SCAN": -2.4, "PBEsol": -2.1, "RPBE": -0.7, "optB86b-vdW": -1.3}}}, "the lowest form, in r²SCAN": {"form": "The guest is on a site of Co, 0.04 Å from its centre. An atom of Co (2.7 Å from the guest) lies off the sites, 2.44 Å from an atom of Si.", "guest's nearest atoms' distances, Å": {"Si": [2.5, 2.5, 2.5, 2.5, 2.56, 2.56, 2.56, 2.56], "Co": [2.66]}, "guest's Bader charge, e": -1.69, "guest's Bader volume, Å³": 21.7, "guest's moment, μB": 0.0, "relaxation volume, Å³": 14.8, "atoms around the guest (x y z from it, Å)": "Si 1.42 1.45 -1.45; Si 1.42 -1.45 1.45; Si 1.42 -1.45 -1.45; Si 1.42 1.46 1.46; Si -1.44 1.49 -1.49; Si -1.44 -1.49 1.49; Si -1.44 1.49 1.49; Si -1.44 -1.49 -1.49; Co -2.66 0.00 0.00"}, "the highest saddle, in r²SCAN": {"on a hop in which": "an atom of Co moves 2.71 Å and the guest moves 2.62 Å", "guest's nearest atoms' distances, Å": {"Si": [2.33, 2.35, 2.35, 2.37, 3.02, 3.03, 3.03], "Co": [2.55, 2.72, 2.72, 2.73, 2.74]}, "guest's Bader charge, e": -1.32, "guest's Bader volume, Å³": 19.1, "guest's moment, μB": 0.0, "relaxation volume, Å³": 23.8, "atoms around the guest (x y z from it, Å)": "Si -1.64 1.63 -0.27; Si 1.67 1.62 -0.34; Si -1.62 -1.67 -0.34; Si 1.62 -1.62 -0.60; Co 0.31 -0.31 -2.51; Co -2.56 -0.04 0.94; Co 0.04 2.56 0.94; Co 0.06 -2.59 0.87; Co 2.59 -0.06 0.87; Si -1.31 1.31 2.39; Si -1.30 -1.39 2.36; Si 1.38 1.30 2.36; Si 1.38 -1.38 2.34"}, "path": {"about": "Energies here are r²SCAN's with the quicker settings, over form A, which is the lowest with the final ones. These hops can be repeated without end, and each round advances the guest by 3.07 Å along [1 -1 -1] on average.", "forms": {"A": {"energy, eV": 0.0, "form": "The guest is on a site of Co, 0.04 Å from its centre. An atom of Co (2.7 Å from the guest) lies off the sites, 2.44 Å from an atom of Si."}, "B": {"energy, eV": 1.53, "form": "The guest lies off the sites, 2.3 Å from the nearest."}, "C": {"energy, eV": 1.71, "form": "The guest is on a site of Co, 0.04 Å from its centre. Empty or shared site: Co (3.8 Å from the guest). An atom of Co (2.7 Å from the guest) lies off the sites, 2.35 Å from an atom of Si. An atom of Co (2.7 Å from the guest) lies off the sites, 2.35 Å from an atom of Si."}}, "hops": [{"from": "A", "to": "B", "in which": "an atom of Co moves 2.71 Å and the guest moves 2.62 Å", "top, eV": 3.12}, {"from": "B", "to": "A", "in which": "an atom of Co moves 2.71 Å and the guest moves 2.62 Å", "top, eV": 3.12}, {"from": "A", "to": "C", "in which": "an atom of Co moves 2.66 Å", "top, eV": 3.09}, {"from": "C", "to": "A", "in which": "an atom of Co moves 2.66 Å", "top, eV": 3.09}]}, "notes_on_the_results": {"doubts": ["With the quicker settings r²SCAN also found a structure 0.24 eV under the lowest interstitial, in which the defect has come apart or disordered the host. It isn't counted."]}, "run_times": ["r²SCAN relaxation of the perfect supercell, in our DFT code (192 atoms): 121 s on 16 vCPUs (AMD EPYC).", "r²SCAN single points at the full cutoff, on the fine mesh with a search for lower electronic states, and on the coarse mesh, in our DFT code, 3 runs (192 to 193 atoms): 898 to 4,554 s each on 32 vCPUs (AMD EPYC, AMD EPYC 9755).", "single points in PBEsol, RPBE, optB86b-vdW, in our DFT code (192 atoms): 211 s on 8 vCPUs (AMD EPYC).", "relaxations of a reference crystal or molecule in each functional, in our DFT code, 8 runs (1 to 8 atoms): 6 to 29 s each on 8 vCPUs (AMD EPYC, Intel Xeon).", "a search for forms and paths with the learned potential PET-OMat-S 1.0, which only proposes structures, 2 runs (193 atoms): 3,044 to 6,753 s each on 8 vCPUs (AMD EPYC, Intel Xeon).", "a stretch of the search for the lowest path, which is many r²SCAN relaxations and elastic bands, in our DFT code, 9 runs (193 atoms): 11 to 6,491 s each on 16 vCPUs (AMD EPYC, Intel Xeon).", "r²SCAN single points at the full cutoff, on the fine mesh with a search for lower electronic states, and on the coarse mesh, in our DFT code, 2 runs (193 atoms): 85 to 87 s each on one H100.", "single points in PBEsol, RPBE, optB86b-vdW, in our DFT code (193 atoms): 6,375 s on 16 vCPUs (Intel Xeon)."]}